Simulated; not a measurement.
{"series": "Wet etching by H₃O⁺ (hydrolysis), with 3 further water molecules: Si–GeH₃, with OH or GeH₃ on the centre", "what_changes": "the number of GeH₃ groups on the centre", "about": "These values are gathered from the members' own records, and the series may have further members that aren't given here. A pair of members is compared in the methods that have both. The methods disagree on it if two put it in opposite orders, each by more than any stated margin, and it's otherwise too close to tell if one is within that margin. Signs are counted likewise. A percentage is null where the mean size is within the margin. Agreement between methods doesn't show that they're right.", "quantities": [{"quantity": "the free-energy barrier at 25 °C, in kJ/mol, as the largest rise from the separate reactants, their complex or an intermediate", "methods_and_checks": ["Each cluster is a free molecule, whose name gives the bond that breaks after a dash, or as atoms 1 and 2 of its SMILES, and one step's rate isn't a film's etch rate. The functionals' values are def2-TZVPD single points by PySCF 2.15.1, in SMD water unless another continuum is named, on B3LYP-D4's structures, which a learned potential proposed, and with B3LYP-D4's vibrations. Any CCSD(T) is Psi4 1.11's DLPNO, with MP2's correction to the basis limit and ωB97M-V's solvation. The separate reactants are the cluster alone, and the etchant with its waters, each at 1 mol/L but for water, which is pure. Every method's barrier is along the path whose top is the lowest found by ωB97M-V, though it may start from a minimum beside that path, and every method's highest free energy is on that same path, which needn't be the lowest by the other methods. These calculations missed their check against measurements. ωB97M-V's barriers are 13 kJ/mol (17%) off on average for molecules in water, and order 49 of 53 clearly different pairs rightly, but its differences are about as far off as the measured ones are large. Against films' etch rates it's 27 kJ/mol (30%) off for Si, Ge and their compounds, and 44 (54%) too low for metals' oxides. It orders only 24 of 35 clear pairs of films rightly, and wrongly makes nitride faster than silica in dilute HF, and Ge slower than Si in H₂O₂.", "H₃O⁺ has to stay beside the bond, and one of its own few waters attacks, so its barrier is probably higher than in a bath. ", "Water's own path also runs in such a bath, so a barrier above water's doesn't mean that this etchant slows the step."], "members": [{"member": "Si(OH)₃–GeH₃", "note": "Associative.", "PBE0-D3(BJ)": 123.5, "r²SCAN-D4": 117.4, "LC-ωPBE-D3(BJ)": 141.4, "ωB97M-V in C-PCM": 141.5}, {"member": "Si(GeH₃)(OH)₂–GeH₃", "note": "Direct. Its record lists a doubt.", "PBE0-D3(BJ)": 122.0, "r²SCAN-D4": 117.2, "LC-ωPBE-D3(BJ)": 139.6, "ωB97M-V in C-PCM": 150.5}, {"member": "Si(GeH₃)₂(OH)–GeH₃", "note": "Direct.", "PBE0-D3(BJ)": 140.3, "r²SCAN-D4": 137.9, "LC-ωPBE-D3(BJ)": 156.0, "ωB97M-V in C-PCM": 165.8}, {"member": "Si(GeH₃)₃–GeH₃", "note": "Direct.", "ωB97M-V": 189.0, "PBE0-D3(BJ)": 193.8, "r²SCAN-D4": 189.8, "LC-ωPBE-D3(BJ)": 204.3, "ωB97M-V in C-PCM": 214.0}]}, {"quantity": "the path's highest free energy above the separate reactants at 25 °C, in kJ/mol", "methods_and_checks": ["Each cluster is a free molecule, whose name gives the bond that breaks after a dash, or as atoms 1 and 2 of its SMILES, and one step's rate isn't a film's etch rate. The functionals' values are def2-TZVPD single points by PySCF 2.15.1, in SMD water unless another continuum is named, on B3LYP-D4's structures, which a learned potential proposed, and with B3LYP-D4's vibrations. Any CCSD(T) is Psi4 1.11's DLPNO, with MP2's correction to the basis limit and ωB97M-V's solvation. The separate reactants are the cluster alone, and the etchant with its waters, each at 1 mol/L but for water, which is pure. Every method's barrier is along the path whose top is the lowest found by ωB97M-V, though it may start from a minimum beside that path, and every method's highest free energy is on that same path, which needn't be the lowest by the other methods. These calculations missed their check against measurements. ωB97M-V's barriers are 13 kJ/mol (17%) off on average for molecules in water, and order 49 of 53 clearly different pairs rightly, but its differences are about as far off as the measured ones are large. Against films' etch rates it's 27 kJ/mol (30%) off for Si, Ge and their compounds, and 44 (54%) too low for metals' oxides. It orders only 24 of 35 clear pairs of films rightly, and wrongly makes nitride faster than silica in dilute HF, and Ge slower than Si in H₂O₂.", "H₃O⁺ has to stay beside the bond, and one of its own few waters attacks, so its barrier is probably higher than in a bath. ", "Water's own path also runs in such a bath, so a barrier above water's doesn't mean that this etchant slows the step."], "members": [{"member": "Si(OH)₃–GeH₃", "PBE0-D3(BJ)": 123.5, "r²SCAN-D4": 117.4, "LC-ωPBE-D3(BJ)": 141.4, "ωB97M-V in C-PCM": 141.5}, {"member": "Si(GeH₃)(OH)₂–GeH₃", "PBE0-D3(BJ)": 122.0, "r²SCAN-D4": 117.2, "LC-ωPBE-D3(BJ)": 139.6, "ωB97M-V in C-PCM": 150.5}, {"member": "Si(GeH₃)₂(OH)–GeH₃", "PBE0-D3(BJ)": 140.3, "r²SCAN-D4": 137.9, "LC-ωPBE-D3(BJ)": 156.0, "ωB97M-V in C-PCM": 165.8}, {"member": "Si(GeH₃)₃–GeH₃", "ωB97M-V": 189.0, "PBE0-D3(BJ)": 193.8, "r²SCAN-D4": 189.8, "LC-ωPBE-D3(BJ)": 204.3, "ωB97M-V in C-PCM": 214.0}]}]}